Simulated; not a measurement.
{"series": "Adsorption of Si(OEt)4 on rutile TiO₂(110)", "what_changes": "how the surface is ended", "about": "These values are gathered from the members' own records, and the series may have further members that aren't given here. A pair of members is compared in the methods that have both. The methods disagree on it if two put it in opposite orders, each by more than any stated margin, and it's otherwise too close to tell if one is within that margin. Signs are counted likewise. A percentage is null where the mean size is within the margin. Agreement between methods doesn't show that they're right.", "quantities": [{"quantity": "adsorption energy, in eV", "methods_and_checks": ["Plane-wave PAW DFT, with one adsorbate in a periodic slab's cell. A learned potential proposed the poses, r²SCAN+rVV10 relaxed the best, and the other functionals took its lowest structure, which they relaxed again on metals and left as it was elsewhere, so another form may be lower in them. Each value is for the lowest structure found in which the adsorbate stays whole, counted from the clean slab and the free adsorbate, and is negative for binding. A member that reacted in every start, or in effect in its lowest structure, is missing. Reactions weren't searched for and no barrier was calculated, so a member with no remark on a lower product may be only metastable too. Members can also differ in their cell, as each one's coverage shows, and unlike surfaces in their slab's thickness and in how fully they're ended."], "members": [{"member": "bare rutile TiO₂(110)", "note": "0.9 per nm²; O bonded to the surface's Ti at 2.27 Å; the search also met a lower product of a reaction, at -2.82 eV in r²SCAN+rVV10; its class is unchecked against measurements", "r²SCAN+rVV10": -2.14, "rev-vdW-DF2": -1.8, "RPBE-D3": -1.92, "HSE06-D3": -2.35, "ωB97M-V": -2.32}, {"member": "chlorinated rutile TiO₂(110), with 2.6 terminal Cl and 2.6 bridging Cl per nm²", "note": "0.9 per nm²; H partly bonded to the surface's Ti at 2.50 Å; its class is unchecked against measurements", "r²SCAN+rVV10": -1.05, "rev-vdW-DF2": -0.85, "RPBE-D3": -0.96, "HSE06-D3": -1.23, "ωB97M-V": -1.22}, {"member": "fluorinated rutile TiO₂(110), with 5.2 terminal F and 5.2 bridging F per nm²", "note": "0.9 per nm²; O bonded to the surface's Ti at 2.19 Å, with 3 Ti–O bonds of the slab opened; counted from a metastable form of the clean slab; its class is unchecked against measurements", "r²SCAN+rVV10": -1.7, "rev-vdW-DF2": -1.54, "RPBE-D3": -1.66, "HSE06-D3": -1.56, "ωB97M-V": -1.79}], "agreement": {"margin": 0.05, "all methods": {"on_each_member's_sign": {"agree": 3, "disagree": 0}, "on_each_pair's_order": {"agree": 3, "disagree": 0}}, "rev-vdW-DF2 against r²SCAN+rVV10": {"on_each_member's_sign": {"agree": 3, "disagree": 0}, "on_each_pair's_order": {"agree": 3, "disagree": 0}, "mean_difference": 0.233, "mean_absolute_difference_as_percent_of_the_mean_size": 14.3, "mean_absolute_difference_in_changes_between_members_as_percent_of_their_mean_size": 16.5}, "RPBE-D3 against r²SCAN+rVV10": {"on_each_member's_sign": {"agree": 3, "disagree": 0}, "on_each_pair's_order": {"agree": 3, "disagree": 0}, "mean_difference": 0.117, "mean_absolute_difference_as_percent_of_the_mean_size": 7.2, "mean_absolute_difference_in_changes_between_members_as_percent_of_their_mean_size": 16.5}, "HSE06-D3 against r²SCAN+rVV10": {"on_each_member's_sign": {"agree": 3, "disagree": 0}, "on_each_pair's_order": {"agree": 3, "disagree": 0}, "mean_difference": -0.0833, "mean_absolute_difference_as_percent_of_the_mean_size": 10.8, "mean_absolute_difference_in_changes_between_members_as_percent_of_their_mean_size": 32.1}, "ωB97M-V against r²SCAN+rVV10": {"on_each_member's_sign": {"agree": 3, "disagree": 0}, "on_each_pair's_order": {"agree": 3, "disagree": 0}, "mean_difference": -0.147, "mean_absolute_difference_as_percent_of_the_mean_size": 9.0, "mean_absolute_difference_in_changes_between_members_as_percent_of_their_mean_size": 8.3}}}]}